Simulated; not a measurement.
{"material": "Pm-3m VIr₃(111) on P6₃/mmc LiO(0001)", "family": "metals on semiconductors and insulators", "design": {"substrate": "LiO", "film": "VIr3", "fit": 1}, "method": "One abrupt interface between two stoichiometric slabs in vacuum, at 0 K, with the film strained to the substrate. Indices are on the axes of each space group's standard setting. Each crystal was relaxed beforehand in r²SCAN+rVV10 in VASP. The learned potential PET-MAD ranked its faces and endings, and with D3 chose the arrangement, and but for magnetic metals and some other magnets set the film's thinning and inner displacements and each slab's far face, which DFT holds as they are. r²SCAN+rVV10 in our DFT code (PAW, 480 eV, dipole correction) relaxed up to 6 Å on each side of the interface, and the same atoms of each slab alone, for up to three pairs of endings. The values are those of the pair with the highest work of separation less the cost of its two cuts, which is the potential's less what the bare slabs gain in DFT. Band edges are those of the unstrained bulk crystals in HSE06, plus any spin–orbit shift from r²SCAN in VASP, lined up by the atoms' potentials in each slab's middle, and followed to the interface along any field there.", "check_against_measurements": {"summary": "The barriers were compared with published measurements on 249 pairs, whatever face was measured and with a pair's two barriers related by its measured gap, and were 0.45 eV off for electrons and 0.53 for holes (root mean square), with the largest misses on wide gaps. Their differences between two substrates under one metal beat predicting none, though for electrons only narrowly without the gaps of over 5 eV, but those between two metals on one substrate didn't: they were 0.44 eV off against 0.38, though 70% of those measured at 0.2 eV or more had the right sign. The works were compared with those of 62 pairs, mostly from liquid drops on ceramics or glass and then raised by 28% (the median by which the solid metals' calculated surface energies exceed their liquids' measured surface tensions), and were 0.76 J/m² too high on average, most of all on nitrides, SiC and diamond, and their differences were worse than predicting none (1.04 against 0.54 J/m²). The dipole is unchecked. Where two metals' barriers were calculated to differ by 0.65 eV or more, the measured difference was typically a third of that, so a ranking of metals is the calculation's, and may not hold in real contacts. The 25 electron barriers that were calculated at 0.6 eV or less, with 1.5 eV or more for holes, were 0.5 eV too low on average. About a fifth of the library was added after this comparison: most of its magnets, ordered alloys and semimetals, every crystal of over 24 atoms, and those with Pr, Nd or a noble gas. Eleven electron barriers with those metals, seven of them Cr's, were then 0.77 eV off, or 0.43 without Cr on BN, which was 2.2 eV too low. Three more were stopped unfinished.", "properties": {"electron barrier": {"bar": "missed, with an error in a change of substrate of 0.63 eV, against a bar of 0.40 and 1.31 for predicting no change", "least_change_taken_as_resolved": "0.65 eV"}, "hole barrier": {"bar": "missed, with an error in a change of substrate of 0.80 eV, against a bar of 0.40 and 1.71 for predicting no change", "least_change_taken_as_resolved": "0.8 eV"}}, "failed": {"a barrier's change between two metals on one substrate": "an error of 0.44 eV, against a bar of 0.40 and 0.38 for predicting no change", "work of separation": "an error in a change of 1.04 J/m², against a bar of 0.45 and 0.54 for predicting no change"}}, "known_limit": "Against measurements of liquid metals on crystals with a gap, this method's works of separation did worse than predicting no change. They are those of ideal, clean faces, and can be many times the measured ones, above all on diamond, SiC and nitrides.", "warnings": ["Nothing tests how far the two crystals would react in time, or whether this interface could be grown. Other faces, endings or oxygen contents can give very different values."], "caution": "Some of these results are doubtful; see the notes after them.", "substrate": {"formula": "LiO", "space_group": "P6_3/mmc", "lattice_lengths_A": [3.1, 3.1, 7.562], "face": "(0001)", "cells_in_the_ending": 2, "outer_planes_before_relaxing": "Li, O₂ at 1.1 Å, Li₂ at 1.9 Å, O₂ at 2.7 Å", "on_the_relaxed_bare_face": "each element's outermost atom lies at a depth of 0.0 Å for Li and 0.6 Å for O", "hse06_gap_eV": 4.36, "r2scan_rvv10_gap_without_spin_orbit_coupling_eV": 2.72, "spin_orbit_coupling_included": false, "bare_ionisation_energy_eV": 4.11, "bare_electron_affinity_eV": -0.25}, "film": {"formula": "VIr3", "space_group": "Pm-3m", "lattice_lengths_A": [3.8, 3.8, 3.8], "face": "(111)", "cells_in_the_ending": 1, "outer_planes_before_relaxing": "VIr₃, VIr₃ at 2.2 Å", "on_the_relaxed_bare_face": "each element's outermost atom lies at a depth of 0.0 Å for Ir and 0.1 Å for V", "note": "The lattice lengths are the unstrained crystal's, and the bare levels the strained film's.", "bare_work_function_eV": 5.49}, "fit": "2 cells of VIr₃(111) on 6 of LiO(0001), with [10-1] along [01-10], in 49.9 Å² and 168 atoms; the film is strained by −0.1% and −0.1% in the plane and +0.2% along its normal", "values": {"electron_barrier_eV": 3.28, "hole_barrier_eV": 1.08, "work_of_separation_J_per_m2": 0.71, "shortest_distance_across_A": 2.6, "interface_dipole_eV": 2.46}, "standard_errors": {}, "definitions": {"electron_barrier_eV": "The substrate's conduction edge less the Fermi level.", "hole_barrier_eV": "The Fermi level less the substrate's valence edge.", "work_of_separation_J_per_m2": "The energy to part the interface into two relaxed slabs, with the film still strained.", "shortest_distance_across_A": "The shortest distance between an atom of the substrate and one of the film.", "interface_dipole_eV": "How far joining raises the film's levels against the substrate's, from where a common vacuum level puts them."}, "search": ["the learned potential PET-MAD, with D3's dispersion, relaxed 32 placings, and has a work of separation of 1.06 J/m² for this one", "LiO(0001) is made neutral by a partly filled outer plane, and ends, before relaxing and in 2 cells of its face, in Li, O₂ at 1.1 Å, Li₂ at 1.9 Å, O₂ at 2.7 Å", "VIr₃ ends, before relaxing and in one cell of its face, in VIr₃, VIr₃ at 2.2 Å"], "other_endings": [], "bonding": "shortest distance across 2.60 Å (Ir–Li, the film's atom first); contacts within 1.17 times their covalent radii and 0.7 Å of both atoms' shortest: Ir–Li 6.0 per nm² at 2.60–2.74 Å, V–Li 4.0 per nm² at 2.96–3.14 Å", "structure": {"cell_A": [[-4.651, -2.685, 0.0], [4.651, -8.055, 0.0], [0.0, 0.0, 44.8]], "symbols": "Li O O Li Li O O Li Li O O Li Li O O Li Li O O Li Li O O Li Li O O Li Li O O Li Li O O Li Li O O Li Li O O Li Li O O Li Li O O Li Li O O Li Li O O Li Li O O Li Li O O Li Li O O Li Li O O Li Li O O Li Li O O Li Li O O Li Li O O Li Li O O Li Li O O Li Li O O Li Li O O Li Li O O Li Li O O Li Li O O Li V Ir Ir Ir V Ir Ir Ir V Ir Ir Ir V Ir Ir Ir V Ir Ir Ir V Ir Ir Ir V Ir Ir Ir V Ir Ir Ir V Ir Ir Ir V Ir Ir Ir V Ir Ir Ir V Ir Ir Ir", "substrate_atoms": 120, "positions_from_the_learned_potential_A": [[3.07, -5.39, 6.82], [0.07, -3.54, 7.55], [-1.59, -6.29, 7.39], [1.47, -4.53, 8.3], [0.09, -7.1, 8.08], [0.02, -3.57, 9.08], [-1.58, -6.28, 8.92], [-1.54, -8.05, 10.09], [-0.01, -5.38, 10.11], [1.55, -4.48, 11.21], [-0.0, -7.16, 11.21], [-0.0, -3.58, 11.98], [-1.55, -6.27, 11.98], [1.55, -4.48, 12.75], [-0.0, -7.16, 12.75], [-1.55, -8.06, 13.87], [-0.0, -5.37, 13.87], [-0.0, -3.58, 15.0], [-1.55, -6.27, 15.0], [1.55, -4.48, 15.76], [-0.0, -7.16, 15.76], [-0.0, -3.58, 16.53], [-1.55, -6.27, 16.53], [-1.55, -8.06, 17.66], [-0.0, -5.37, 17.66], [1.55, -4.48, 18.78], [-0.0, -7.16, 18.78], [-0.0, -3.58, 19.55], [-1.55, -6.27, 19.55], [1.55, -4.48, 20.29], [-0.0, -7.16, 20.29], [3.07, -5.39, 21.45], [0.02, -5.37, 21.45], [-0.02, -3.6, 22.51], [-1.54, -6.27, 22.5], [1.64, -4.41, 23.49], [-0.08, -7.2, 23.28], [-0.06, -3.6, 24.03], [-1.49, -6.2, 24.02], [-0.04, -5.34, 24.78], [1.52, -2.71, 6.82], [-1.48, -0.86, 7.55], [-3.14, -3.61, 7.39], [-0.08, -1.84, 8.3], [-1.46, -4.42, 8.08], [-1.53, -0.89, 9.08], [-3.13, -3.59, 8.92], [-3.09, -5.37, 10.09], [-1.56, -2.69, 10.11], [-0.0, -1.79, 11.21], [-1.55, -4.48, 11.21], [-1.55, -0.9, 11.98], [-3.1, -3.58, 11.98], [-0.0, -1.79, 12.75], [-1.55, -4.48, 12.75], [-3.1, -5.37, 13.87], [-1.55, -2.69, 13.87], [-1.55, -0.9, 15.0], [-3.1, -3.58, 15.0], [-0.0, -1.79, 15.76], [-1.55, -4.48, 15.76], [-1.55, -0.9, 16.53], [-3.1, -3.58, 16.53], [-3.1, -5.37, 17.66], [-1.55, -2.69, 17.66], [-0.0, -1.79, 18.78], [-1.55, -4.48, 18.78], [-1.55, -0.9, 19.55], [-3.1, -3.58, 19.55], [-0.0, -1.79, 20.29], [-1.55, -4.48, 20.29], [1.51, -2.7, 21.44], [-1.54, -2.69, 21.45], [-1.56, -0.92, 22.61], [-3.09, -3.57, 22.43], [0.08, -1.74, 23.5], [-1.62, -4.52, 23.23], [-1.61, -0.93, 24.13], [-3.04, -3.56, 23.94], [-1.61, -2.76, 24.77], [-0.03, -0.02, 6.82], [1.62, -6.23, 7.55], [-0.04, -8.98, 7.39], [3.02, -7.21, 8.3], [1.64, -9.79, 8.08], [1.57, -6.26, 9.08], [-0.03, -8.96, 8.92], [-4.64, -2.68, 10.09], [1.54, -8.06, 10.11], [3.1, -7.16, 11.21], [1.55, -9.85, 11.21], [1.55, -6.27, 11.98], [-0.0, -8.95, 11.98], [3.1, -7.16, 12.75], [1.55, -9.85, 12.75], [0.0, 0.0, 13.87], [1.55, -8.06, 13.87], [1.55, -6.27, 15.0], [-0.0, -8.95, 15.0], [3.1, -7.16, 15.76], [1.55, -9.85, 15.76], [1.55, -6.27, 16.53], [-0.0, -8.95, 16.53], [0.0, 0.0, 17.66], [1.55, -8.06, 17.66], [3.1, -7.16, 18.78], [1.55, -9.85, 18.78], [1.55, -6.27, 19.55], [-0.0, -8.95, 19.55], [3.1, -7.16, 20.3], [-3.1, -1.79, 20.29], [-0.02, -0.01, 21.45], [1.55, -8.04, 21.46], [1.54, -6.28, 22.5], [0.02, -8.94, 22.45], [3.2, -7.1, 23.49], [-3.18, -1.84, 23.27], [1.49, -6.28, 24.01], [0.07, -8.91, 23.97], [1.53, -8.04, 24.75], [0.12, -9.31, 37.92], [2.43, -5.31, 37.98], [2.43, -7.94, 37.98], [0.15, -6.63, 37.98], [1.66, -6.63, 35.94], [3.99, -7.97, 35.85], [-0.66, -7.96, 35.85], [1.67, -9.31, 35.85], [-1.43, -1.26, 33.59], [0.89, -7.97, 33.65], [-3.76, -2.59, 33.65], [3.22, -6.62, 33.65], [0.12, -9.31, 31.54], [2.43, -5.28, 31.46], [2.44, -7.97, 31.45], [0.11, -6.63, 31.46], [1.68, -6.63, 29.16], [4.0, -7.97, 29.25], [-0.67, -7.98, 29.28], [1.66, -9.32, 29.26], [-1.43, -1.23, 27.18], [0.88, -7.93, 27.16], [-3.72, -2.61, 27.08], [3.19, -6.64, 27.1], [0.12, -3.94, 37.92], [-2.22, -2.63, 37.98], [-2.22, -5.26, 37.98], [0.15, -1.26, 37.98], [-2.99, -3.94, 35.94], [-0.66, -5.29, 35.85], [-0.66, -2.59, 35.85], [1.67, -3.94, 35.85], [-1.43, -6.63, 33.59], [0.89, -2.6, 33.65], [0.89, -5.28, 33.65], [-1.43, -3.94, 33.65], [0.12, -3.94, 31.53], [-2.21, -2.6, 31.45], [-2.21, -5.28, 31.46], [0.12, -1.26, 31.45], [-2.98, -3.95, 29.12], [-0.65, -5.28, 29.27], [-0.66, -2.6, 29.25], [1.67, -3.92, 29.27], [-1.45, -6.63, 27.16], [0.89, -2.57, 27.09], [0.93, -5.31, 27.14], [-1.46, -3.97, 27.1]], "relaxed_positions_A": [[3.07, -5.39, 6.82], [0.07, -3.54, 7.55], [-1.59, -6.29, 7.39], [1.47, -4.53, 8.3], [0.09, -7.1, 8.08], [0.02, -3.57, 9.08], [-1.58, -6.28, 8.92], [-1.54, -8.05, 10.09], [-0.01, -5.38, 10.11], [1.55, -4.48, 11.21], [0.0, -7.16, 11.21], [0.0, -3.58, 11.98], [-1.55, -6.27, 11.98], [1.55, -4.48, 12.75], [0.0, -7.16, 12.75], [-1.55, -8.06, 13.87], [0.0, -5.37, 13.87], [0.0, -3.58, 15.0], [-1.55, -6.27, 15.0], [1.55, -4.48, 15.76], [0.0, -7.16, 15.76], [0.0, -3.58, 16.53], [-1.55, -6.27, 16.53], [-1.55, -8.06, 17.66], [0.0, -5.37, 17.66], [1.55, -4.48, 18.78], [0.0, -7.16, 18.78], [0.0, -3.58, 19.55], [-1.55, -6.27, 19.55], [1.55, -4.48, 20.3], [0.0, -7.16, 20.3], [3.07, -5.39, 21.44], [0.03, -5.36, 21.45], [-0.02, -3.6, 22.58], [-1.54, -6.27, 22.49], [1.63, -4.42, 23.49], [-0.06, -7.2, 23.26], [-0.06, -3.61, 24.1], [-1.49, -6.23, 24.0], [-0.04, -5.39, 24.83], [1.52, -2.71, 6.82], [-1.48, -0.86, 7.55], [-3.14, -3.61, 7.39], [-0.08, -1.84, 8.3], [-1.46, -4.42, 8.08], [-1.53, -0.89, 9.08], [-3.13, -3.59, 8.92], [-3.09, -5.37, 10.09], [-1.56, -2.69, 10.11], [0.0, -1.79, 11.21], [-1.55, -4.48, 11.21], [-1.55, -0.9, 11.98], [-3.1, -3.58, 11.98], [0.0, -1.79, 12.75], [-1.55, -4.48, 12.75], [-3.1, -5.37, 13.87], [-1.55, -2.69, 13.87], [-1.55, -0.9, 15.0], [-3.1, -3.58, 15.0], [0.0, -1.79, 15.76], [-1.55, -4.48, 15.76], [-1.55, -0.9, 16.53], [-3.1, -3.58, 16.53], [-3.1, -5.37, 17.66], [-1.55, -2.69, 17.66], [0.0, -1.79, 18.78], [-1.55, -4.48, 18.78], [-1.55, -0.9, 19.55], [-3.1, -3.58, 19.55], [-0.0, -1.79, 20.3], [-1.55, -4.48, 20.3], [1.52, -2.7, 21.43], [-1.53, -2.68, 21.45], [-1.56, -0.91, 22.61], [-3.09, -3.57, 22.46], [0.07, -1.76, 23.5], [-1.62, -4.52, 23.25], [-1.6, -0.94, 24.13], [-3.05, -3.57, 23.97], [-1.61, -2.75, 24.83], [-0.03, -0.02, 6.82], [1.62, -6.23, 7.55], [-0.04, -8.98, 7.39], [3.02, -7.21, 8.3], [1.64, -9.79, 8.08], [1.57, -6.26, 9.08], [-0.03, -8.96, 8.92], [-4.64, -2.68, 10.09], [1.54, -8.06, 10.11], [3.1, -7.16, 11.21], [1.55, -9.85, 11.21], [1.55, -6.27, 11.98], [0.0, -8.95, 11.98], [3.1, -7.16, 12.75], [1.55, -9.85, 12.75], [0.0, 0.0, 13.87], [1.55, -8.06, 13.87], [1.55, -6.27, 15.0], [0.0, -8.95, 15.0], [3.1, -7.16, 15.76], [1.55, -9.85, 15.76], [1.55, -6.27, 16.53], [0.0, -8.95, 16.53], [0.0, 0.0, 17.66], [1.55, -8.06, 17.66], [3.1, -7.16, 18.78], [1.55, -9.85, 18.78], [1.55, -6.27, 19.55], [0.0, -8.95, 19.55], [3.1, -7.16, 20.3], [-3.1, -1.79, 20.3], [-0.02, -0.02, 21.44], [1.57, -8.04, 21.45], [1.54, -6.28, 22.55], [0.01, -8.95, 22.48], [3.2, -7.12, 23.49], [-3.17, -1.84, 23.27], [1.51, -6.29, 24.06], [0.07, -8.92, 23.99], [1.54, -8.06, 24.81], [0.13, -9.3, 38.09], [2.44, -5.3, 38.15], [2.43, -7.93, 38.15], [0.16, -6.62, 38.15], [1.67, -6.62, 36.11], [4.0, -7.96, 36.02], [-0.66, -7.95, 36.02], [1.68, -9.3, 36.02], [-1.42, -1.24, 33.77], [0.9, -7.96, 33.82], [-3.76, -2.58, 33.82], [3.23, -6.61, 33.82], [0.12, -9.3, 31.69], [2.44, -5.27, 31.63], [2.45, -7.96, 31.62], [0.12, -6.62, 31.63], [1.69, -6.6, 29.33], [4.0, -7.96, 29.43], [-0.68, -7.96, 29.44], [1.68, -9.3, 29.42], [-1.42, -1.23, 27.37], [0.89, -7.9, 27.33], [-3.71, -2.6, 27.27], [3.18, -6.62, 27.28], [0.13, -3.93, 38.09], [-2.21, -2.62, 38.15], [-2.22, -5.24, 38.15], [0.16, -1.25, 38.15], [-2.98, -3.93, 36.11], [-0.65, -5.28, 36.02], [-0.66, -2.58, 36.02], [1.68, -3.93, 36.02], [-1.42, -6.61, 33.77], [0.9, -2.59, 33.82], [0.89, -5.27, 33.82], [-1.42, -3.93, 33.82], [0.12, -3.93, 31.69], [-2.2, -2.59, 31.62], [-2.2, -5.27, 31.63], [0.12, -1.25, 31.62], [-2.99, -3.92, 29.3], [-0.64, -5.28, 29.44], [-0.65, -2.58, 29.42], [1.68, -3.91, 29.44], [-1.43, -6.61, 27.36], [0.9, -2.54, 27.27], [0.94, -5.29, 27.31], [-1.46, -3.96, 27.29]], "largest_force_eV_per_A": 0.04}, "notes_on_the_results": {"warnings": ["LiO's bare levels, and so the dipole, are those of its partly filled plane, and may be far from a real surface's. So may the line-up, where the crystals hardly bond."]}, "run_times": ["structure search with the learned potential PET-MAD and D3 (168 atoms): 288 s on 16 vCPUs (Intel Xeon).", "r²SCAN+rVV10 potentials and edges of a bulk crystal in our DFT code (8 atoms): 4 s on 16 vCPUs (AMD EPYC).", "HSE06 band edges of a bulk crystal in our DFT code (8 atoms): 3 s on 16 vCPUs (AMD EPYC).", "r²SCAN+rVV10 relaxation of a slab in our DFT code, 3 runs (48 to 168 atoms): 45 to 545 s each on 16 vCPUs (AMD EPYC).", "r²SCAN+rVV10 single point of a slab in our DFT code, 3 runs (48 to 168 atoms): 34 to 250 s each on 16 vCPUs (AMD EPYC)."]}